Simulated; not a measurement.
{"material": "amorphous Si₅₀Mg₄₀Ti₁₀ oxynitride with 22% N", "family": "silicate, aluminate and oxynitride glasses", "design": {"Al": 0, "Mg": 40, "Sr": 0, "La": 0, "Y": 0, "Sc": 0, "Ta": 0, "Ti": 10, "nitrogen": 22}, "nominal_atomic_percent": {"Si": 20.48, "Mg": 16.38, "Ti": 4.1, "O": 46.05, "N": 12.99}, "method": "One small cell of this glass, which a learned potential quenched from the melt. r²SCAN in the DFT code relaxed the atoms without spin, in a cell whose volume the potential had set, and HSE06 was run on the result. A gap lies between a cell's highest filled and lowest empty levels at Γ, so tail and defect states count. The formation energy is from the elements' crystals and O₂ and N₂ molecules, with no correction. The quench is many orders of magnitude faster than any real melt's, and the glass has no hydrogen or pores, so a deposited film may be denser or lighter. This composition may crystallise, unmix or lose nitrogen when it is really melted.", "check_against_measurements": "None of these values has been checked against measurements.", "atoms_in_the_cell": {"Mg": 13, "N": 10, "O": 36, "Si": 16, "Ti": 3}, "shows_crystalline_order": false, "formation_energy_ev_per_atom": -2.491, "r2scan_gap_ev": 2.209, "hse06_gap_ev": 3.36, "relaxation": {"converged": true, "steps": 8, "energy_change_ev": -0.176, "largest_force_left_ev_per_angstrom": 0.045}, "structure_from_the_learned_potential": {"cubic_cell_side_angstrom": 9.876, "positions_angstrom": {"Mg": [[5.884, 3.547, 8.565], [7.323, 9.417, 4.413], [5.035, 8.84, 1.672], [9.49, 6.471, 5.055], [6.03, 6.09, 0.573], [4.712, 5.807, 3.249], [1.156, 7.03, 7.482], [4.441, 8.501, 7.862], [3.848, 1.512, 6.489], [3.1, 1.355, 3.223], [9.241, 9.275, 6.957], [1.858, 4.254, 3.118], [7.365, 7.228, 7.172]], "N": [[8.644, 2.808, 1.762], [0.683, 0.512, 5.815], [3.932, 1.631, 1.259], [6.176, 2.416, 2.557], [1.58, 6.102, 2.034], [4.963, 9.553, 9.439], [0.352, 0.619, 0.83], [9.664, 5.638, 0.114], [2.857, 9.39, 4.153], [7.013, 3.855, 4.662]], "O": [[7.162, 0.92, 0.312], [4.509, 2.114, 8.294], [3.754, 4.844, 6.35], [9.443, 2.951, 5.617], [1.466, 4.895, 7.765], [7.133, 1.487, 5.195], [2.14, 2.756, 6.33], [5.504, 6.77, 7.252], [8.127, 8.125, 5.575], [9.074, 5.677, 3.012], [3.907, 4.025, 2.769], [1.513, 2.356, 3.845], [4.539, 2.12, 4.726], [7.073, 5.246, 8.987], [5.513, 9.062, 3.644], [4.615, 9.489, 6.188], [2.51, 0.626, 8.956], [8.996, 6.002, 7.107], [7.505, 8.988, 8.177], [6.47, 5.471, 2.398], [4.34, 7.045, 4.875], [0.936, 7.795, 5.612], [4.212, 7.038, 1.764], [0.605, 8.706, 8.456], [2.851, 5.96, 9.664], [9.797, 3.131, 9.159], [7.499, 3.247, 7.361], [1.441, 3.321, 1.213], [6.645, 8.061, 0.696], [5.228, 4.015, 0.462], [0.383, 9.215, 3.435], [2.237, 8.452, 0.683], [1.423, 5.0, 5.043], [9.322, 7.938, 1.5], [8.07, 0.263, 2.591], [3.058, 7.282, 7.212]], "Si": [[4.167, 6.426, 6.435], [6.027, 2.453, 4.274], [1.297, 9.169, 4.802], [2.144, 4.415, 6.349], [4.019, 1.098, 9.513], [1.38, 9.518, 9.62], [7.863, 2.922, 5.84], [2.714, 6.93, 1.109], [9.825, 6.392, 1.676], [0.12, 2.411, 0.765], [6.661, 9.321, 9.524], [7.467, 1.597, 1.757], [4.301, 8.797, 4.728], [0.931, 2.073, 5.339], [9.524, 9.445, 2.049], [4.717, 3.088, 1.664]], "Ti": [[8.709, 4.769, 8.485], [7.715, 4.317, 2.881], [1.421, 4.748, 9.759]]}}, "structure_relaxed_by_dft": {"cubic_cell_side_angstrom": 9.876, "positions_angstrom": {"Mg": [[5.925, 3.493, 8.585], [7.306, 9.411, 4.418], [5.024, 8.799, 1.666], [9.533, 6.478, 5.103], [6.011, 6.048, 0.556], [4.696, 5.813, 3.263], [1.258, 7.068, 7.575], [4.508, 8.528, 7.836], [3.843, 1.516, 6.497], [3.087, 1.345, 3.22], [9.264, 9.246, 6.966], [1.836, 4.239, 3.126], [7.353, 7.225, 7.115]], "N": [[8.634, 2.832, 1.721], [0.66, 0.527, 5.816], [3.929, 1.668, 1.268], [6.2, 2.453, 2.556], [1.579, 6.058, 1.96], [4.959, 9.534, 9.477], [0.388, 0.633, 0.884], [9.651, 5.645, 0.09], [2.853, 9.392, 4.183], [6.968, 3.879, 4.677]], "O": [[7.164, 0.882, 0.328], [4.533, 2.098, 8.3], [3.71, 4.884, 6.328], [9.426, 2.982, 5.548], [1.414, 4.967, 7.734], [7.114, 1.491, 5.167], [2.11, 2.791, 6.328], [5.514, 6.743, 7.269], [8.128, 8.113, 5.559], [9.067, 5.645, 2.968], [3.907, 4.045, 2.777], [1.512, 2.353, 3.844], [4.523, 2.102, 4.718], [7.127, 5.158, 9.024], [5.5, 9.089, 3.617], [4.686, 9.506, 6.17], [2.516, 0.637, 8.968], [8.9, 5.932, 7.057], [7.486, 8.957, 8.179], [6.449, 5.428, 2.392], [4.383, 7.061, 4.879], [0.933, 7.814, 5.7], [4.21, 6.994, 1.73], [0.611, 8.713, 8.51], [2.823, 6.032, 9.586], [0.005, 3.125, 9.144], [7.513, 3.191, 7.361], [1.418, 3.364, 1.256], [6.639, 8.009, 0.692], [5.199, 4.039, 0.439], [0.371, 9.123, 3.473], [2.252, 8.475, 0.728], [1.379, 5.034, 5.026], [9.323, 7.948, 1.488], [8.094, 0.274, 2.614], [3.104, 7.367, 7.183]], "Si": [[4.172, 6.443, 6.437], [6.002, 2.458, 4.27], [1.301, 9.159, 4.842], [2.098, 4.449, 6.342], [4.028, 1.098, 9.534], [1.396, 9.536, 9.653], [7.85, 2.912, 5.818], [2.715, 6.931, 1.068], [9.815, 6.39, 1.647], [0.14, 2.428, 0.772], [6.664, 9.283, 9.538], [7.488, 1.598, 1.75], [4.313, 8.821, 4.729], [0.918, 2.082, 5.33], [9.544, 9.445, 2.09], [4.709, 3.119, 1.664]], "Ti": [[8.721, 4.727, 8.431], [7.686, 4.301, 2.899], [1.406, 4.764, 9.793]]}}, "run_times": ["a learned potential's quench at 7 K/ps in LAMMPS, 4 melts to a run, 4 runs (400 to 401 atoms): 3,763 to 5,014 s each on 4 vCPUs (AMD EPYC).", "a learned potential's quench of 6 small cells in LAMMPS (78 atoms): 270 s on 4 vCPUs (AMD EPYC).", "r²SCAN relaxation, 6 runs (76 to 78 atoms): 24 to 84 s each on 16 vCPUs (AMD EPYC, Intel Xeon).", "r²SCAN single point, 6 runs (76 to 78 atoms): 5 to 20 s each on 16 vCPUs (AMD EPYC, Intel Xeon).", "HSE06 single point, 6 runs (76 to 78 atoms): 23 to 41 s each on 16 vCPUs (AMD EPYC, Intel Xeon)."]}